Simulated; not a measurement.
{"formula": "SrOs2F11", "space_group": "I4/mcm", "property": "magnetic ordering temperature, exchange couplings and magnons", "method": {"name": "r²SCAN fit to collinear orders' energies, with a classical Monte Carlo", "program": "The DFT code and UppASD 6.0.2", "known_error": "On insulators in our tests, it came within a quarter of the measured ordering temperature for 8 of 17, and was mostly too high."}, "notes": ["These values belong to the calculated collinear order, which may well not be the real one, and another order would have others.", "The couplings are from the energies of collinear orders, with the relaxed crystal held. 12 runs were made, in cells of up to 56 atoms. The k-meshes have 32 to 75 points.", "The Curie–Weiss temperature is much rougher than an ordering temperature, and can have the wrong sign where couplings compete.", "A coupling's neighbours are the number of such pairs that an atom of its first site has, on average.", "With the same couplings, quantum spins S would have mean-field and Curie–Weiss temperatures (S + 1)/S times as large as these classical ones.", "The values leave out spin–orbit coupling.", "The remaining notes are on the crystal's structure and ground state.", "The magnetic orders were compared without spin–orbit coupling, which is strong on Os, and can change which is lowest.", "r²SCAN can choose the wrong magnetic order, or give one to a crystal that really has none."], "caution": "The crystal's structure or ground state is in some doubt; see the notes after the results.", "values": {"curie_temperature_K": null, "mean_field_temperature_K": null, "curie_weiss_temperature_K": 268, "model_keeps_the_order": true, "magnon_bandwidth_meV": null, "mean_spins_with_what_they_induce_μB": {"Os": 2.5}, "chief_couplings": [{"pair": "Os–Os", "distance_Å": 4.03, "neighbours": 1, "J_meV": 69.2}]}, "structure": {"cell": {"a": 8.989, "c": 10.792}, "sites": [["Sr", "4a", 0, 0, 0.25], ["Os", "8h", 0.1585, 0.6585, 0], ["F", "4d", 0, 0.5, 0], ["F", "8h", 0.304, 0.804, 0], ["F", "32m", 0.0573, 0.2326, 0.3731]], "relaxed_in": "r²SCAN", "starting_structure": "a guess, made by putting other elements into another crystal's structure, and relaxing or resizing it with learned potentials"}, "ground_state": {"method": "r²SCAN", "program": "dft", "energy_above_hull_meV_per_atom": 0, "magnetic_order": "ferromagnetic", "kind_of_order_is_decided_in_this_method": false}, "notes_on_the_results": {"notes": ["They are fitted to E = −Σ J e·e over pairs of unit vectors, so a positive J favours parallel spins. There are 6 couplings, out to 8.2 Å, which take in those of longer bonds. Of the couplings, 5 are too small to tell from none, and taken as none. The fit misses the energies by 0.35 meV per spin, where those energies span 70 meV per spin.", "All of one atom's couplings add up to: Os +69.2 meV.", "In the model this order is stable against every small turn, so no spiral, canting or other order lies lower.", "In a classical Monte Carlo (UppASD) it is disordered even at a twenty-fifth of the 268 K of mean field, so no ordering temperature or magnons are given. Its couplings of over a twentieth of the strongest join the spins only into small groups.", "The remaining notes are on the crystal's structure and ground state.", "The magnetic order is undecided, since the lowest states are too close to rank with confidence.", "Without a U, the gap in r²SCAN of a compound with moments on an open d shell can be several times too narrow."]}, "run_times": {"this_property": ["r²SCAN single point, 12 runs (spin-polarised): from 19 s (28 atoms, 75 k-points) to 1.7 min (56 atoms, 32 k-points) on 16 vCPUs (Intel Xeon), summing to 10 min.", "UppASD, classical Heisenberg Monte Carlo temperature scan with the model's ground state and spin waves (4 spins and 2 couplings per cell, supercells of some thousands of spins): 6 s on 16 vCPUs (AMD EPYC).", "Together these used 2.7 vCPU-hours."]}}